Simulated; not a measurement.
{"material": "R3c LiTaO₃(11-20) on Pm-3m LaAlO₃(110)", "family": "junctions of semiconductors and insulators", "design": {"substrate": "LaAlO3 Pm-3m", "film": "LiTaO3", "fit": 1}, "method": "One abrupt interface between two stoichiometric slabs in vacuum, at 0 K, with the film strained to the substrate. Indices are on the axes of each space group's standard setting. Each crystal was relaxed beforehand in r²SCAN+rVV10 in VASP. The learned potential PET-MAD ranked its faces and endings, and with D3 chose the arrangement, and but for magnetic metals and some other magnets set the film's thinning and inner displacements and each slab's far face, which DFT holds as they are. r²SCAN+rVV10 in our DFT code (PAW, 480 eV, dipole correction) relaxed up to 6 Å on each side of the interface, and the same atoms of each slab alone, for up to three pairs of endings. The values are those of the pair with the highest work of separation less the cost of its two cuts, which is the potential's less what the bare slabs gain in DFT. Band edges are those of the unstrained bulk crystals in HSE06, plus any spin–orbit shift from r²SCAN in VASP, lined up by the atoms' potentials in each slab's middle, and followed to the interface along any field there.", "check_against_measurements": {"summary": "The valence offsets were compared with published measurements on 103 pairs, whatever face was measured, and the conduction offsets on 40, many of them derived from measured gaps. They were 0.91 and 0.93 eV off (root mean square). Half of the valence offsets were within 0.38 eV, but 19 missed by over 1 eV, and the worst by 3.9 eV. Sorted afterwards, those with a face that is said to be made neutral by a partly filled plane, or with a warning of a field, did no better than predicting no change, and those with a gap of over 6 eV were about 1.2 eV off. The work and the dipole are unchecked. About a fifth of the library was added after this comparison: most of its magnets, ordered alloys and semimetals, every crystal of over 24 atoms, and those with Pr, Nd or a noble gas.", "properties": {"valence offset": {"bar": "missed, with a mean error in a change of 0.92 eV, against a bar of 0.35 and 1.76 for predicting no change", "least_change_taken_as_resolved": "0.95 eV"}, "conduction offset": {"bar": "missed, with a mean error in a change of 0.70 eV, against a bar of 0.35 and 1.42 for predicting no change", "least_change_taken_as_resolved": "0.95 eV"}}}, "known_limit": "Our DFT code often warns that a k-mesh, which is shifted off Γ, lacks the crystal's symmetry. For 107 bulk crystals with that warning, the HSE06 gaps were within 0.1 eV of VASP's. Its effect on the slabs is untested.", "warnings": ["Nothing tests how far the two crystals would react in time, or whether this interface could be grown. Other faces, endings or oxygen contents can give very different values."], "caution": "Some of these results are doubtful; see the notes after them.", "substrate": {"formula": "LaAlO3", "space_group": "Pm-3m", "lattice_lengths_A": [3.775, 3.775, 3.775], "face": "(110)", "cells_in_the_ending": 1, "outer_planes_before_relaxing": "O, LaAlO at 1.3 Å, O₂ at 2.7 Å (the cut goes through a plane of O₂, and leaves it partly filled, with O)", "on_the_relaxed_bare_face": "each element's outermost atom lies at a depth of 0.0 Å for O, 0.9 Å for La and 1.1 Å for Al", "hse06_gap_eV": 4.87, "r2scan_rvv10_gap_without_spin_orbit_coupling_eV": 4.0, "spin_orbit_coupling_included": true, "bare_ionisation_energy_eV": 7.53, "bare_electron_affinity_eV": 2.66}, "film": {"formula": "LiTaO3", "space_group": "R3c", "lattice_lengths_A": [5.113, 5.113, 13.757], "face": "(11-20)", "cells_in_the_ending": 1, "outer_planes_before_relaxing": "O, O at 0.7 Å, O at 1.0 Å, Li₂Ta₂ at 1.6 Å (the cut goes through a plane of O₃, and leaves it partly filled, with O)", "on_the_relaxed_bare_face": "each element's outermost atom lies at a depth of 0.0 Å for O, 0.7 Å for Li and 0.9 Å for Ta", "note": "The lattice lengths are the unstrained crystal's, and the bare levels the strained film's.", "hse06_gap_eV": 5.24, "r2scan_rvv10_gap_without_spin_orbit_coupling_eV": 4.32, "spin_orbit_coupling_included": true, "bare_ionisation_energy_eV": 8.57, "bare_electron_affinity_eV": 3.33}, "fit": "1 cell of LiTaO₃(11-20) on 2 of LaAlO₃(110), with [1-10-1] along [1-10], in 40.3 Å² and 150 atoms; the film is strained by +4.4% and −5.0% in the plane and +1.0% along its normal", "values": {"valence_offset_eV": -0.47, "conduction_offset_eV": -0.09, "work_of_separation_J_per_m2": 3.05, "shortest_distance_across_A": 1.88, "interface_dipole_eV": 0.57, "alignment": "between types I and II, as the two conduction edges are nearly level"}, "standard_errors": {"work_of_separation_J_per_m2": 0.02, "valence_offset_eV": 0.01, "conduction_offset_eV": 0.01, "interface_dipole_eV": 0.18, "shortest_distance_across_A": 0.02}, "definitions": {"valence_offset_eV": "The film's valence edge less the substrate's.", "conduction_offset_eV": "The film's conduction edge less the substrate's.", "work_of_separation_J_per_m2": "The energy to part the interface into two relaxed slabs, with the film still strained.", "shortest_distance_across_A": "The shortest distance between an atom of the substrate and one of the film.", "interface_dipole_eV": "How far joining raises the film's levels against the substrate's, from where a common vacuum level puts them.", "standard_errors": "Rough allowances for tied endings, a field in a slab, charge in r²SCAN's bands or a semimetal's gap on the k-mesh. They aren't statistical, and leave out the method's own error."}, "search": ["the learned potential PET-MAD, with D3's dispersion, relaxed 32 placings of 2 pairs of endings, and has a work of separation of 3.18 J/m² for this one", "LaAlO₃ ends, before relaxing and in one cell of its face, in O, LaAlO at 1.3 Å, O₂ at 2.7 Å (the cut goes through a plane of O₂, and leaves it partly filled, with O)", "LiTaO₃ ends, before relaxing and in one cell of its face, in O, O at 0.7 Å, O at 1.0 Å, Li₂Ta₂ at 1.6 Å (the cut goes through a plane of O₃, and leaves it partly filled, with O)"], "other_endings": ["in the same DFT with LiTaO₃ ending in O₂, O at 0.3 Å, Li₂Ta₂ at 1.0 Å, O₂ at 1.8 Å, which ranks 0.01 J/m² behind: valence offset −0.46 eV, conduction offset −0.08 eV, dipole +0.21 eV and work of separation 3.09 J/m², with a bare ionisation energy of 8.19 eV for LiTaO₃ and O–Al nearest across (its joined cell's furthest atom, of O, moved 2.54 Å; less sure, for a rearranged joined cell and a rearranged bare slab)", "another pair of endings ties with the first, in this ranking or in the potential's alone, so its values could have come first"], "bonding": "shortest distance across 1.88 Å (O–Al, the film's atom first); contacts within 1.17 times their covalent radii and 0.7 Å of both atoms' shortest: O–Al 5.0 per nm² at 1.88–1.93 Å, Ta–O 5.0 per nm² at 1.98–2.01 Å, Li–O 7.4 per nm² at 2.16–2.26 Å, O–La 5.0 per nm² at 2.36–2.44 Å", "structure": {"cell_A": [[0.0, 5.338, 0.0], [-7.55, 0.0, 0.0], [0.0, 0.0, 53.76]], "symbols": "O La Al O O O La Al O O O La Al O O O La Al O O O La Al O O O La Al O O O La Al O O O La Al O O O La Al O O O La Al O O O La Al O O O La Al O O O La Al O O O La Al O O O O O Li Li Ta Ta O O O O O O Li Li Ta Ta O O O O O O Li Li Ta Ta O O O O O O Li Li Ta Ta O O O O O O Li Li Ta Ta O O O O O O Li Li Ta Ta O O O O O O Li Li Ta Ta O O O O O O Li Li Ta Ta O O O", "substrate_atoms": 70, "positions_from_the_learned_potential_A": [[-1.89, 4.32, 7.43], [-3.77, 5.28, 8.39], [-1.89, 2.82, 8.5], [-3.77, 2.53, 8.33], [-1.89, 1.28, 9.64], [-1.89, 3.9, 9.95], [-3.78, 2.65, 11.14], [-1.89, 0.0, 11.11], [-3.77, 0.02, 11.11], [-1.89, 4.06, 12.52], [-1.89, 1.38, 12.41], [-3.77, 0.0, 13.79], [-1.89, 2.67, 13.79], [-3.77, 2.67, 13.79], [-1.89, 1.33, 15.12], [-1.89, 4.0, 15.12], [-3.77, 2.67, 16.46], [-1.89, 0.0, 16.46], [-3.77, 0.0, 16.46], [-1.89, 4.0, 17.79], [-1.89, 1.33, 17.79], [-3.77, 0.0, 19.13], [-1.89, 2.67, 19.13], [-3.77, 2.67, 19.13], [-1.91, 1.36, 20.49], [-1.93, 4.03, 20.43], [-3.78, 2.67, 21.79], [-1.87, 5.33, 21.78], [-3.77, 0.01, 21.85], [-1.78, 3.95, 23.07], [-1.77, 1.27, 23.2], [-3.78, 0.0, 24.36], [-1.91, 2.68, 24.52], [-3.78, 2.62, 24.19], [-2.21, 4.1, 25.69], [-5.66, 4.32, 7.43], [-7.55, 5.28, 8.39], [-5.66, 2.82, 8.5], [-7.55, 2.53, 8.33], [-5.66, 1.28, 9.64], [-5.66, 3.9, 9.95], [-0.0, 2.65, 11.14], [-5.66, 0.0, 11.11], [-7.55, 0.02, 11.11], [-5.66, 4.06, 12.52], [-5.66, 1.38, 12.41], [0.0, 0.0, 13.79], [-5.66, 2.67, 13.79], [0.0, 2.67, 13.79], [-5.66, 1.33, 15.12], [-5.66, 4.0, 15.12], [0.0, 2.67, 16.46], [-5.66, 0.0, 16.46], [0.0, 0.0, 16.46], [-5.66, 4.0, 17.79], [-5.66, 1.33, 17.79], [0.0, 0.0, 19.13], [-5.66, 2.67, 19.13], [0.0, 2.67, 19.13], [-5.63, 1.3, 20.42], [-5.63, 3.98, 20.49], [-0.0, 2.67, 21.82], [-5.68, 0.01, 21.77], [-7.55, 5.32, 21.68], [-5.75, 4.06, 23.19], [-5.8, 1.39, 23.07], [-7.53, 0.0, 24.36], [-5.63, 2.67, 24.54], [-0.0, 2.69, 24.69], [-5.39, 3.92, 25.93], [-5.16, 4.43, 46.33], [-1.9, 4.35, 46.2], [-7.4, 2.36, 45.99], [-7.49, 0.25, 45.4], [-3.56, 0.09, 45.58], [-5.66, 2.98, 45.4], [-1.78, 2.8, 45.31], [-3.68, 2.24, 45.43], [-1.41, 0.92, 44.34], [-6.4, 4.15, 44.1], [-5.85, 1.58, 43.79], [-1.6, 3.52, 43.61], [-3.77, 5.08, 43.39], [-3.48, 3.1, 42.5], [-7.19, 2.93, 42.71], [-1.8, 0.07, 42.72], [-5.55, 0.06, 42.73], [-0.01, 5.31, 42.09], [-5.25, 3.59, 41.74], [-2.47, 1.54, 41.68], [-2.38, 4.21, 41.14], [-5.26, 0.91, 41.05], [-0.0, 2.57, 40.75], [-7.27, 0.32, 40.1], [-3.5, 0.32, 40.13], [-5.58, 2.68, 40.1], [-1.8, 2.68, 40.12], [-3.78, 2.56, 39.47], [-1.47, 0.91, 39.19], [-6.18, 4.21, 39.09], [-6.18, 1.54, 38.55], [-1.48, 3.58, 38.45], [-3.78, 5.23, 38.17], [-3.49, 2.99, 37.52], [-7.27, 2.99, 37.54], [-1.8, 0.01, 37.52], [-5.58, 0.01, 37.54], [-0.0, 5.23, 36.89], [-5.25, 3.58, 36.61], [-2.41, 1.54, 36.5], [-2.41, 4.21, 35.97], [-5.25, 0.91, 35.87], [-0.0, 2.57, 35.58], [-7.27, 0.32, 34.94], [-3.5, 0.32, 34.96], [-5.58, 2.68, 34.94], [-1.8, 2.68, 34.96], [-3.78, 2.56, 34.31], [-1.47, 0.91, 34.02], [-6.18, 4.21, 33.92], [-6.18, 1.54, 33.39], [-1.48, 3.58, 33.28], [-3.78, 5.23, 33.0], [-3.49, 2.99, 32.35], [-7.27, 2.99, 32.38], [-1.8, 0.01, 32.36], [-5.58, 0.01, 32.37], [-0.0, 5.23, 31.72], [-5.25, 3.59, 31.42], [-2.43, 1.54, 31.35], [-2.43, 4.21, 30.8], [-5.25, 0.93, 30.71], [-7.55, 2.57, 30.44], [-7.27, 0.35, 29.78], [-3.5, 0.32, 29.83], [-5.53, 2.68, 29.74], [-1.77, 2.68, 29.83], [-3.76, 2.55, 29.08], [-1.51, 0.9, 28.9], [-6.11, 4.28, 28.8], [-6.26, 1.61, 28.24], [-1.47, 3.54, 28.14], [-3.77, 5.28, 27.75], [-3.27, 2.81, 27.03], [-7.37, 2.89, 27.02], [-1.85, 5.31, 27.25], [-5.63, 0.03, 27.24], [-0.0, 5.19, 26.72], [-2.14, 1.41, 25.97], [-5.45, 1.2, 25.68]], "relaxed_positions_A": [[-1.89, 4.32, 7.43], [-3.77, 5.28, 8.39], [-1.89, 2.82, 8.5], [-3.77, 2.53, 8.33], [-1.89, 1.28, 9.64], [-1.89, 3.9, 9.95], [-3.78, 2.65, 11.14], [-1.89, 0.0, 11.11], [-3.77, 0.02, 11.11], [-1.89, 4.06, 12.52], [-1.89, 1.38, 12.41], [-3.77, 0.0, 13.79], [-1.89, 2.67, 13.79], [-3.77, 2.67, 13.79], [-1.89, 1.33, 15.12], [-1.89, 4.0, 15.12], [-3.77, 2.67, 16.46], [-1.89, 0.0, 16.46], [-3.77, 0.0, 16.46], [-1.89, 4.0, 17.79], [-1.89, 1.33, 17.79], [-3.77, 0.0, 19.13], [-1.89, 2.67, 19.13], [-3.77, 2.67, 19.13], [-1.91, 1.37, 20.5], [-1.93, 4.03, 20.44], [-3.77, 2.67, 21.8], [-1.86, 5.33, 21.8], [-3.77, 0.02, 21.88], [-1.77, 3.95, 23.11], [-1.75, 1.27, 23.23], [-3.77, -0.0, 24.38], [-1.91, 2.67, 24.56], [-3.77, 2.61, 24.21], [-2.23, 4.09, 25.74], [-5.66, 4.32, 7.43], [-7.55, 5.28, 8.39], [-5.66, 2.82, 8.5], [-7.55, 2.53, 8.33], [-5.66, 1.28, 9.64], [-5.66, 3.9, 9.95], [-0.0, 2.65, 11.14], [-5.66, 0.0, 11.11], [-7.55, 0.02, 11.11], [-5.66, 4.06, 12.52], [-5.66, 1.38, 12.41], [0.0, 0.0, 13.79], [-5.66, 2.67, 13.79], [0.0, 2.67, 13.79], [-5.66, 1.33, 15.12], [-5.66, 4.0, 15.12], [0.0, 2.67, 16.46], [-5.66, 0.0, 16.46], [0.0, 0.0, 16.46], [-5.66, 4.0, 17.79], [-5.66, 1.33, 17.79], [0.0, 0.0, 19.13], [-5.66, 2.67, 19.13], [0.0, 2.67, 19.13], [-5.63, 1.3, 20.43], [-5.62, 3.97, 20.51], [0.0, 2.67, 21.82], [-5.68, 0.01, 21.8], [-7.55, 5.32, 21.69], [-5.75, 4.07, 23.23], [-5.81, 1.4, 23.09], [-7.54, 0.0, 24.39], [-5.63, 2.66, 24.57], [0.0, 2.7, 24.76], [-5.34, 3.89, 26.0], [-5.17, 4.43, 46.38], [-1.9, 4.35, 46.25], [-7.41, 2.36, 46.03], [-7.5, 0.25, 45.45], [-3.57, 0.09, 45.63], [-5.66, 2.98, 45.45], [-1.79, 2.8, 45.36], [-3.69, 2.24, 45.48], [-1.42, 0.93, 44.39], [-6.4, 4.15, 44.15], [-5.86, 1.58, 43.84], [-1.6, 3.52, 43.66], [-3.78, 5.08, 43.44], [-3.48, 3.1, 42.55], [-7.2, 2.94, 42.76], [-1.81, 0.07, 42.77], [-5.56, 0.06, 42.78], [-0.01, 5.31, 42.14], [-5.25, 3.6, 41.79], [-2.47, 1.54, 41.73], [-2.39, 4.21, 41.19], [-5.26, 0.91, 41.1], [-0.01, 2.57, 40.8], [-7.27, 0.32, 40.15], [-3.5, 0.32, 40.17], [-5.58, 2.68, 40.15], [-1.81, 2.68, 40.17], [-3.78, 2.56, 39.52], [-1.48, 0.91, 39.24], [-6.18, 4.21, 39.13], [-6.19, 1.54, 38.6], [-1.48, 3.58, 38.5], [-3.78, 5.24, 38.22], [-3.5, 2.99, 37.57], [-7.28, 2.99, 37.59], [-1.81, 0.01, 37.57], [-5.58, 0.01, 37.59], [-0.01, 5.23, 36.94], [-5.25, 3.58, 36.66], [-2.41, 1.54, 36.55], [-2.41, 4.21, 36.02], [-5.26, 0.91, 35.92], [-0.01, 2.57, 35.63], [-7.27, 0.32, 34.98], [-3.5, 0.32, 35.01], [-5.58, 2.68, 34.99], [-1.81, 2.68, 35.01], [-3.78, 2.56, 34.36], [-1.48, 0.91, 34.07], [-6.18, 4.21, 33.97], [-6.19, 1.54, 33.44], [-1.48, 3.58, 33.33], [-3.78, 5.24, 33.05], [-3.5, 2.99, 32.4], [-7.28, 2.99, 32.43], [-1.81, 0.01, 32.4], [-5.58, 0.01, 32.42], [-0.01, 5.23, 31.77], [-5.26, 3.6, 31.48], [-2.43, 1.54, 31.39], [-2.43, 4.21, 30.86], [-5.25, 0.94, 30.76], [-7.55, 2.57, 30.48], [-7.29, 0.36, 29.84], [-3.51, 0.33, 29.88], [-5.55, 2.69, 29.8], [-1.78, 2.69, 29.86], [-3.77, 2.56, 29.14], [-1.51, 0.91, 28.93], [-6.11, 4.3, 28.87], [-6.25, 1.62, 28.27], [-1.43, 3.57, 28.2], [-3.77, 5.29, 27.8], [-3.56, 2.82, 26.89], [-7.41, 2.87, 26.97], [-1.87, 5.31, 27.29], [-5.64, 0.03, 27.29], [0.0, 5.18, 26.75], [-2.14, 1.39, 25.99], [-5.43, 1.19, 25.72]], "largest_force_eV_per_A": 0.034}, "notes_on_the_results": {"warnings": ["LaAlO₃'s bare levels, and so the dipole, are those of its partly filled plane, and may be far from a real surface's. So may the line-up, where the crystals hardly bond.", "In the slab of LiTaO₃, the elements' potentials have shifted from the bulk's by amounts that differ by 0.35 eV, and their mean places its edges.", "LiTaO₃'s bare levels, and so the dipole, are those of its partly filled plane, and may be far from a real surface's. So may the line-up, where the crystals hardly bond.", "Alone, the slab of LaAlO₃ has rearranged, moving an atom of O by 2.4 Å. Its bare levels are that slab's, and the work is measured against it."]}, "run_times": ["structure search with the learned potential PET-MAD and D3 (150 atoms): 337 s on 16 vCPUs (Intel Xeon).", "r²SCAN+rVV10 potentials and edges of a bulk crystal in our DFT code, 2 runs (5 to 10 atoms): 4 to 17 s each on 16 vCPUs (AMD EPYC, Intel Xeon).", "HSE06 band edges of a bulk crystal in our DFT code, 2 runs (5 to 10 atoms): 5 to 10 s each on 16 vCPUs (AMD EPYC).", "r²SCAN+rVV10 relaxation of a slab in our DFT code, 5 runs (70 to 150 atoms): 46 to 414 s each on 16 vCPUs (AMD EPYC).", "r²SCAN+rVV10 single point of a slab in our DFT code, 5 runs (70 to 150 atoms): 32 to 147 s each on 16 vCPUs (AMD EPYC, Intel Xeon)."]}